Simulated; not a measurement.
{"formula": "Ra2CaPoO6", "space_group": "Fm-3m", "property": "Bader charges", "method": {"name": "r²SCAN, with Bader's analysis of the density", "program": "our DFT code", "known_error": "In our tests on over 100 crystals, our DFT code's and VASP's mean charges of an element differed by 0.01 e in the median, and by about 0.3 e at most, in perchlorates, where our DFT code's match a calculation with all the electrons."}, "notes": ["A Bader charge is not an oxidation state: in a salt it's usually smaller, and in an alloy it also counts how the atoms share the space.", "Our own script averages the atoms' charges, and gives any maximum of the density on a bond between two like atoms of a non-metal or metalloid to those atoms.", "The values leave out spin–orbit coupling.", "The remaining notes are on the crystal's structure and ground state.", "Nearly all the compounds of Po and Ra from which the hull is built are copies of like elements' compounds, so a missing competing phase is likelier than usual."], "caution": "The crystal's structure or ground state is in some doubt; see the notes after the results.", "structure": {"cell": {"a": 8.681}, "sites": [["Ra", "8c", 0.25, 0.25, 0.25], ["Ca", "4a", 0, 0, 0], ["Po", "4b", 0.5, 0.5, 0.5], ["O", "24e", 0.2644, 0, 0]], "relaxed_in": "r²SCAN", "starting_structure": "a guess, made by putting other elements into another crystal's structure, with its cell estimated from like compounds, by learned potentials and a fit to DFT's volumes"}, "values": {"mean_charges_e": {"Ra": 1.63, "Ca": 1.59, "Po": 2.98, "O": -1.3}, "mean_basin_volumes_Å3": {"Ra": 26.6, "Ca": 11.1, "Po": 11.3, "O": 14.7}}, "ground_state": {"method": "r²SCAN", "program": "our DFT code", "energy_above_hull_meV_per_atom": 0, "magnetic_order": "none"}, "notes_on_the_results": {"notes": ["The remaining notes are on the crystal's structure and ground state.", "Spin–orbit coupling narrows the gap in r²SCAN little, if at all. In our tests on such compounds of Pb, Bi or Po, that gap was typically 20 to 30% narrower than HSE06's, which may itself be too wide."]}, "run_times": {"this_property": ["Our DFT code, r²SCAN single point with Bader charges (10 atoms, 6×6×6 k-mesh): 10 s on 4 vCPUs (Intel Xeon)."]}}